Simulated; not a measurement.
{"title": "S dissolved in NiAl, between its sites and at its vacancies", "series": ["Light impurities in NiAl, at Al vacancies", "Light impurities in NiAl, at Ni vacancies", "Light impurities in NiAl, between the sites", "S in intermetallic compounds, at vacancies", "S in intermetallic compounds, between the sites"], "method": "Plane-wave PAW DFT in VASP 6.6.1, in a neutral periodic cell of the ideal crystal, of fixed size, with no spin–orbit coupling. The supercells have no spin, though PBEsol tested the guest's main structures for a moment. The learned potentials PET-OMat-S 1.0 and PET-MAD-S 1.6 proposed structures and shaped the optimiser's steps, and give none of the values. r²SCAN relaxed them with quicker settings: a coarse 2×2×2 k-mesh, a smearing of 0.2 eV, a cutoff of 400 eV, and softer PAW datasets, some with fewer semicore shells. Those also gave the guest's force constants, by central differences with the host held still. Its final energies are single points at 500 eV, with the recommended or harder datasets, on a 5×5×5 mesh in the coarse mesh's density (Harris's energy), extrapolated from a smearing of 0.1 eV to none. For those each structure was given any symmetry that it had within 0.1 Å, and stretched to those datasets' lattice, which was relaxed at 800 eV. r²SCAN+rVV10, PBEsol and RPBE gave single points at those structures on the coarse mesh, stretched to each one's own lattice (for r²SCAN+rVV10 only to first order, by the pressure), and take r²SCAN's correction for the mesh and its force constants. Each relaxed its own gases and elements.", "search": "Each potential relaxed the guest from starts all over the crystal and within 2.8 Å of each vacancy, and shook the lowest forms. Forms with a neighbour of another element in the vacancy, and the guest at that neighbour's site, were also sought. r²SCAN screened the unlike low ones by single points, and relaxed the likeliest. A lower form can be missed, and the guest meets no other defect or guest. Twenty random cases were searched again, harder and from another seed but with the same potentials. They gave no lower interstitial, and one trap that was 0.04 eV lower. ", "definitions": "A solution energy is that of putting one guest atom in the crystal, in the lowest form found, and is positive where that costs energy. It's static unless it has the zero-point energies, of the guest and the gas alone. At a vacancy the guest may take the empty site or lie beside it, and the removed atom joins its own pure element (face-centred cubic Al; face-centred cubic Ni), so those energies are lower in a crystal that is poor in that element, and the sites are not for one equilibrium. A binding energy is that gained when an interstitial guest meets a vacancy that is already there. A solubility is the guests per host atom in equilibrium with 1 bar of each named gas, for an ideal gas and guests that don't meet. Above about −2 it only says how far the guest's activity must fall for the solution to be dilute, and any compound that the guest forms with the host would cap it. Values at a temperature count the guest's own harmonic vibrations and its equivalent places, but not the host's vibrations, expansion, melting or changes of phase, which can be worth a decade or two. A relaxation volume is the defect's swelling of the crystal at a fixed shape: the rise in the cell's pressure times its volume, over the bulk modulus for an even scaling of the perfect crystal. A free crystal's can differ much where the crystal is anisotropic or its atoms shift under pressure, and a small one even in sign. The strain energy is roughly what the even swelling would release, and hasn't been taken off.", "known_errors": "We found no sound measurement for this sort of guest and host, so these values are unchecked. In tests, a still finer mesh moved solution and binding energies by up to 0.07 eV (6%) in eight cases, harder datasets at 600 eV by up to 0.04 eV (1%) in six, and a self-consistent density moved five solution energies by up to 0.03 eV (1%). Seventeen metals' vacancies were within 3% of a second program's. The fine mesh's own correction can be 0.6 eV (20 to 60%), so the other methods, which borrow it, aren't wholly independent. The cell's size wasn't tested. Relaxation volumes come from the coarse mesh, and were up to 12% off for five interstitials, and probably about 20% for copper's vacancy, though one doubtful test gave 50%.", "host": {"name": "NiAl", "structure": "CsCl type", "space_group": "Pm-3m (221)", "r²SCAN lattice constants, Å": [2.862, 2.862, 2.862], "r²SCAN bulk modulus, under a uniform stretch with no relaxation, GPa": 180, "supercell": "108 sites, about 12 Å or more from their images", "formation energy, eV per atom": {"r²SCAN": -0.69, "r²SCAN+rVV10": -0.69, "PBEsol": -0.68, "RPBE": -0.64}, "r²SCAN mean Bader charges, e": {"Ni": -1.88, "Al": 1.88}}, "forms": {"as an interstitial": {"solution energy, eV": {"from S₂ gas": {"static": {"r²SCAN": 3.64, "r²SCAN+rVV10": 3.5, "PBEsol": 2.96, "RPBE": 3.36}, "with zero-point energies": {"r²SCAN": 3.69, "r²SCAN+rVV10": 3.55, "PBEsol": 3.0, "RPBE": 3.41}}, "from H₂S, leaving H₂": {"static": {"r²SCAN": 4.46, "r²SCAN+rVV10": 4.32, "PBEsol": 3.92, "RPBE": 4.13}, "with zero-point energies": {"r²SCAN": 4.39, "r²SCAN+rVV10": 4.25, "PBEsol": 3.86, "RPBE": 4.07}}}, "agreement": "r²SCAN, r²SCAN+rVV10, PBEsol and RPBE put the static solution energy from S₂ gas from 2.96 to 3.64 eV, a spread of 19% of r²SCAN's value.", "log₁₀ of the solubility in this form": {"under S₂": {"100 °C": {"r²SCAN": -53.7, "r²SCAN+rVV10": -51.9, "PBEsol": -44.6, "RPBE": -50.0}, "400 °C": {"r²SCAN": -31.6, "r²SCAN+rVV10": -30.5, "PBEsol": -26.5, "RPBE": -29.5}, "800 °C": {"r²SCAN": -21.3, "r²SCAN+rVV10": -20.6, "PBEsol": -18.1, "RPBE": -20.0}}, "under H₂S and H₂": {"100 °C": {"r²SCAN": -61.6, "r²SCAN+rVV10": -59.7, "PBEsol": -54.5, "RPBE": -57.4}, "400 °C": {"r²SCAN": -34.9, "r²SCAN+rVV10": -33.9, "PBEsol": -31.0, "RPBE": -32.6}, "800 °C": {"r²SCAN": -22.4, "r²SCAN+rVV10": -21.8, "PBEsol": -20.0, "RPBE": -21.0}}}, "r²SCAN's lowest form": {"form": "The guest lies 1.49 Å from the nearest site, which is one of Ni.", "guest's nearest atoms' distances, Å": {"Ni": [2.03, 2.2, 2.2, 2.57], "Al": [2.11, 2.11]}, "guest's Bader charge, e": -1.46, "guest's Bader volume, Å³": 15.9, "quanta of the guest's vibrations, meV": [31, 50, 59], "relaxation volume, Å³": 23.4, "strain energy of the fixed cell, eV": 0.24, "atoms around the guest (x y z from it, Å)": "Ni -1.44 0.00 -1.44; Al 0.52 1.98 0.52; Al 0.52 -1.98 0.52; Ni -1.03 0.00 1.95; Ni 1.95 0.00 -1.03; Ni 1.82 0.00 1.82; Al -2.49 -1.45 0.35; Al 0.35 1.45 -2.49; Al 0.35 -1.45 -2.49; Al -2.49 1.45 0.35; Ni -1.06 -2.96 -1.06; Ni -1.06 2.96 -1.06"}, "other low forms": [{"static energy over that form, eV": {"r²SCAN": 0.0, "r²SCAN+rVV10": 0.0, "PBEsol": 0.02, "RPBE": 0.02}, "in r²SCAN": {"form": "The guest lies 1.51 Å from the nearest site, which is one of Al.", "guest's nearest atoms' distances, Å": {"Ni": [2.08, 2.08, 2.38, 2.38], "Al": [2.11, 2.11]}, "guest's Bader charge, e": -1.47, "guest's Bader volume, Å³": 15.9, "quanta of the guest's vibrations, meV": [38, 44, 59], "relaxation volume, Å³": 23.3, "strain energy of the fixed cell, eV": 0.24, "atoms around the guest (x y z from it, Å)": "Ni 1.11 -1.76 0.00; Ni 1.11 1.76 0.00; Al -0.68 0.00 1.99; Al -0.68 0.00 -1.99; Ni -1.93 1.39 0.00; Ni -1.93 -1.39 0.00; Al 2.36 0.00 -1.45; Al 2.36 0.00 1.45; Al -0.49 -2.89 -1.48; Al -0.49 -2.89 1.48; Al -0.49 2.89 -1.48; Al -0.49 2.89 1.48; Ni 0.97 1.44 2.95; Ni 0.97 -1.44 2.95; Ni 0.97 1.44 -2.95; Ni 0.97 -1.44 -2.95"}}]}, "at the Al vacancy": {"lone vacancy's formation energy, eV": {"r²SCAN": 2.31, "r²SCAN+rVV10": 2.35, "PBEsol": 2.21, "RPBE": 2.06}, "solution energy, with the making of the vacancy, eV": {"from S₂ gas": {"static": {"r²SCAN": 2.16, "r²SCAN+rVV10": 1.94, "PBEsol": 1.41, "RPBE": 2.08}, "with zero-point energies": {"r²SCAN": 2.15, "r²SCAN+rVV10": 1.93, "PBEsol": 1.4, "RPBE": 2.07}}, "from H₂S, leaving H₂": {"static": {"r²SCAN": 2.97, "r²SCAN+rVV10": 2.76, "PBEsol": 2.38, "RPBE": 2.85}, "with zero-point energies": {"r²SCAN": 2.85, "r²SCAN+rVV10": 2.63, "PBEsol": 2.26, "RPBE": 2.73}}}, "binding energy, eV": {"static": {"r²SCAN": 3.79, "r²SCAN+rVV10": 3.91, "PBEsol": 3.75, "RPBE": 3.34}, "with zero-point energies": {"r²SCAN": 3.85, "r²SCAN+rVV10": 3.97, "PBEsol": 3.81, "RPBE": 3.4}}, "agreement": "r²SCAN, r²SCAN+rVV10, PBEsol and RPBE put the static binding energy from 3.34 to 3.91 eV, a spread of 15% of r²SCAN's value.", "log₁₀ of the vacancies per host atom that would trap half of the guests": {"100 °C": {"r²SCAN": -51.6, "r²SCAN+rVV10": -53.1, "PBEsol": -51.1, "RPBE": -45.6}, "400 °C": {"r²SCAN": -28.7, "r²SCAN+rVV10": -29.5, "PBEsol": -28.4, "RPBE": -25.3}, "800 °C": {"r²SCAN": -18.1, "r²SCAN+rVV10": -18.6, "PBEsol": -17.9, "RPBE": -16.0}}, "the lone vacancy, in r²SCAN": "Its lowest form found isn't the plain one. Site with no atom of its own within 0.7 Å: Ni (2.5 Å from the emptied site). An atom of Ni (0.1 Å from the emptied site) stands on a site of Al.", "in r²SCAN": {"form": "The guest is on a site of Al, 0.0 Å from its centre.", "guest's nearest atoms' distances, Å": {"Ni": [2.45, 2.45, 2.45, 2.45, 2.45, 2.45, 2.45, 2.45], "Al": [2.92, 2.92, 2.92, 2.92, 2.92, 2.92]}, "guest's Bader charge, e": -0.75, "guest's Bader volume, Å³": 14.8, "quanta of the guest's vibrations, meV": [9, 9, 9], "relaxation volume, Å³": 1.0, "strain energy of the fixed cell, eV": 0.0, "atoms around the guest (x y z from it, Å)": "Ni 1.41 -1.41 -1.41; Ni -1.41 1.41 -1.41; Ni 1.41 1.41 1.41; Ni -1.41 -1.41 -1.41; Ni 1.41 -1.41 1.41; Ni -1.41 1.41 1.41; Ni -1.41 -1.41 1.41; Ni 1.41 1.41 -1.41; Al -2.92 0.00 0.00; Al 0.00 0.00 2.92; Al 0.00 -2.92 0.00; Al 0.00 0.00 -2.92; Al 2.92 0.00 0.00; Al 0.00 2.92 0.00"}}, "at the Ni vacancy": {"lone vacancy's formation energy, eV": {"r²SCAN": 1.12, "r²SCAN+rVV10": 1.15, "PBEsol": 1.15, "RPBE": 1.06}, "solution energy, with the making of the vacancy, eV": {"from S₂ gas": {"static": {"r²SCAN": 2.06, "r²SCAN+rVV10": 1.86, "PBEsol": 1.46, "RPBE": 2.03}, "with zero-point energies": {"r²SCAN": 2.06, "r²SCAN+rVV10": 1.86, "PBEsol": 1.46, "RPBE": 2.04}}, "from H₂S, leaving H₂": {"static": {"r²SCAN": 2.88, "r²SCAN+rVV10": 2.68, "PBEsol": 2.42, "RPBE": 2.8}, "with zero-point energies": {"r²SCAN": 2.77, "r²SCAN+rVV10": 2.56, "PBEsol": 2.31, "RPBE": 2.7}}}, "binding energy, eV": {"static": {"r²SCAN": 2.69, "r²SCAN+rVV10": 2.79, "PBEsol": 2.65, "RPBE": 2.39}, "with zero-point energies": {"r²SCAN": 2.74, "r²SCAN+rVV10": 2.84, "PBEsol": 2.69, "RPBE": 2.43}}, "agreement": "r²SCAN, r²SCAN+rVV10, PBEsol and RPBE put the static binding energy from 2.39 to 2.79 eV, a spread of 15% of r²SCAN's value.", "log₁₀ of the vacancies per host atom that would trap half of the guests": {"100 °C": {"r²SCAN": -36.7, "r²SCAN+rVV10": -38.0, "PBEsol": -36.1, "RPBE": -32.6}, "400 °C": {"r²SCAN": -20.4, "r²SCAN+rVV10": -21.1, "PBEsol": -20.1, "RPBE": -18.1}, "800 °C": {"r²SCAN": -12.8, "r²SCAN+rVV10": -13.3, "PBEsol": -12.6, "RPBE": -11.4}}, "in r²SCAN": {"form": "The guest is on a site of Ni, 0.0 Å from its centre.", "guest's nearest atoms' distances, Å": {"Al": [2.54, 2.54, 2.54, 2.54, 2.54, 2.54, 2.54, 2.54], "Ni": [2.94, 2.94, 2.94, 2.94, 2.94, 2.94]}, "guest's Bader charge, e": -1.77, "guest's Bader volume, Å³": 19.7, "quanta of the guest's vibrations, meV": [18, 18, 18], "relaxation volume, Å³": 6.5, "strain energy of the fixed cell, eV": 0.02, "atoms around the guest (x y z from it, Å)": "Al -1.47 1.47 1.47; Al 1.47 -1.47 1.47; Al -1.47 -1.47 -1.47; Al -1.47 -1.47 1.47; Al 1.47 1.47 -1.47; Al 1.47 1.47 1.47; Al -1.47 1.47 -1.47; Al 1.47 -1.47 -1.47; Ni 0.00 0.00 2.94; Ni -2.94 0.00 0.00; Ni 0.00 -2.94 0.00; Ni 2.94 0.00 0.00; Ni 0.00 0.00 -2.94; Ni 0.00 2.94 0.00"}}}, "run_times": ["a perfect crystal, relaxed in r²SCAN in VASP, 4 runs (1 to 2 atoms): 49 to 99 s each on 32 vCPUs (AMD EPYC).", "a perfect crystal, relaxed in PBEsol in VASP, 3 runs (1 to 2 atoms): 27 to 43 s each on 32 vCPUs (AMD EPYC, Intel Xeon).", "a perfect crystal, relaxed in RPBE in VASP, 3 runs (1 to 2 atoms): 27 to 74 s each on 32 vCPUs (AMD EPYC, Intel Xeon).", "a perfect crystal, relaxed in r²SCAN+rVV10 in VASP, 3 runs (1 to 2 atoms): 52 to 110 s each on 32 vCPUs (AMD EPYC, Intel Xeon).", "a reference gas, relaxed in r²SCAN in VASP, with its vibrations, 3 runs (2 to 3 atoms): 197 to 384 s each on 16 vCPUs (AMD EPYC).", "a reference gas, relaxed in PBEsol in VASP, with its vibrations, 3 runs (2 to 3 atoms): 159 to 232 s each on 16 vCPUs (AMD EPYC).", "a reference gas, relaxed in RPBE in VASP, with its vibrations, 3 runs (2 to 3 atoms): 90 to 222 s each on 16 vCPUs (AMD EPYC, Intel Xeon).", "a reference gas, relaxed in r²SCAN+rVV10 in VASP, with its vibrations, 3 runs (2 to 3 atoms): 550 to 1,131 s each on 16 vCPUs (AMD EPYC, Intel Xeon).", "single points in r²SCAN and r²SCAN+rVV10 in VASP, with Bader charges by critic2, and r²SCAN's levels on the fine mesh, 8 runs (107 to 109 atoms): 1,374 to 4,761 s each on 32 vCPUs (AMD EPYC, Intel Xeon).", "a PBEsol single point in VASP, on the coarse mesh, 8 runs (107 to 109 atoms): 383 to 590 s each on 16 vCPUs (AMD EPYC, Intel Xeon).", "a RPBE single point in VASP, on the coarse mesh, 8 runs (107 to 109 atoms): 462 to 1,067 s each on 16 vCPUs (AMD EPYC, Intel Xeon).", "a search for forms and paths with the learned potential PET-OMat-S 1.0, which only proposes structures (109 atoms): 407 s on 8 vCPUs (Intel Xeon).", "a search for forms and paths with the learned potential PET-MAD-S 1.6, which only proposes structures (109 atoms): 668 s on 8 vCPUs (AMD EPYC).", "the choice of the next runs, with any further paths from the learned potential PET-OMat-S 1.0, 3 runs: 2 to 3 s each on 4 vCPUs (AMD EPYC, Intel Xeon).", "a r²SCAN single point in VASP, to screen a proposed structure, 13 runs (107 to 109 atoms): 572 to 1,303 s each on 16 vCPUs (AMD EPYC, Intel Xeon).", "a r²SCAN relaxation in VASP, with the guest's force constants, 5 runs (108 to 109 atoms): 1,712 to 2,567 s each on 32 vCPUs (AMD EPYC, Intel Xeon).", "a r²SCAN search for a saddle in VASP, with the guest's force constants and a descent to its ends (109 atoms): 2,306 s on 32 vCPUs (Intel Xeon).", "PBEsol single points in VASP, with and without spin, 4 runs (108 to 109 atoms): 1,210 to 1,364 s each on 16 vCPUs (AMD EPYC, Intel Xeon).", "a search for single sites' forms with the learned potential PET-MAD-S 1.6, which only proposes structures, 2 runs (107 atoms): 246 to 371 s each on 4 vCPUs (AMD EPYC).", "a search for single sites' forms with the learned potential PET-OMat-S 1.0, which only proposes structures, 2 runs (107 atoms): 236 to 317 s each on 4 vCPUs (AMD EPYC).", "a r²SCAN relaxation in VASP, 2 runs (107 atoms): 1,258 to 2,223 s each on 32 vCPUs (AMD EPYC).", "a search for the guest's forms at a vacancy with the learned potential PET-OMat-S 1.0, which only proposes structures, 4 runs (108 atoms): 140 to 195 s each on 8 vCPUs (AMD EPYC).", "a search for the guest's forms at a vacancy with the learned potential PET-MAD-S 1.6, which only proposes structures, 2 runs (108 atoms): 259 to 289 s each on 8 vCPUs (AMD EPYC)."]}